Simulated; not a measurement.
{"formula": "SrMg2(AsO4)2", "space_group": "P-1", "property": "Bader charges", "method": {"name": "r²SCAN, with Bader's analysis of the density", "program": "our DFT code", "known_error": "In our tests on over 100 crystals, our DFT code's and VASP's mean charges of an element differed by 0.01 e in the median, and by about 0.3 e at most, in perchlorates, where our DFT code's match a calculation with all the electrons."}, "notes": ["Sites are numbered by element in the order of the structure's list, and are given only where an element's atoms differ by 0.05 e or more.", "A Bader charge is not an oxidation state: in a salt it's usually smaller, and in an alloy it also counts how the atoms share the space.", "Our own script averages the atoms' charges, and gives any maximum of the density on a bond between two like atoms of a non-metal or metalloid to those atoms.", "The remaining notes are on the crystal's structure and ground state.", "The gap in r²SCAN is typically 20 to 30% too narrow, by our tests."], "values": {"mean_charges_e": {"Sr": 1.7, "Mg": 1.77, "As": 2.82, "O": -1.36}, "charges_of_unlike_sites_e": {"O1": -1.38, "O2": -1.39, "O3": -1.34, "O4": -1.35, "O5": -1.27, "O6": -1.35, "O7": -1.41, "O8": -1.38}, "mean_basin_volumes_Å3": {"Sr": 17.4, "Mg": 4.8, "As": 7.6, "O": 15.6}}, "structure": {"cell": {"a": 5.64, "b": 7.094, "c": 9.41, "alpha": 111.51, "beta": 100.95, "gamma": 98.58}, "sites": [["Sr", "2i", 0.2487, 0.2, 0.447], ["Mg", "2i", 0.1358, 0.8567, 0.0582], ["Mg", "2i", 0.4812, 0.3876, 0.1606], ["As", "2i", 0.103, 0.5779, 0.2579], ["As", "2i", 0.3455, 0.0238, 0.8019], ["O", "2i", 0.105, 0.9461, 0.8685], ["O", "2i", 0.1218, 0.399, 0.0833], ["O", "2i", 0.1562, 0.8178, 0.2614], ["O", "2i", 0.1706, 0.475, 0.7004], ["O", "2i", 0.2385, 0.9913, 0.6152], ["O", "2i", 0.3472, 0.5448, 0.3758], ["O", "2i", 0.4383, 0.1215, 0.1931], ["O", "2i", 0.4782, 0.7379, 0.0623]], "relaxed_in": "r²SCAN", "starting_structure": "a guess, made by putting other elements into another crystal's structure, and relaxing or resizing it with learned potentials"}, "ground_state": {"method": "r²SCAN", "program": "our DFT code", "energy_above_hull_meV_per_atom": 0, "magnetic_order": "none"}, "run_times": {"this_property": ["Our DFT code, r²SCAN single point with Bader charges (26 atoms, 140 k-points): 23 s on 16 vCPUs (AMD EPYC)."]}}